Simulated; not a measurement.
{"series": "Diffusion of La along interfaces of Mo (bcc)", "what_changes": "the liner or cap", "about": "These values are gathered from the members' own records, and the series may have further members that aren't given here. A pair of members is compared in the methods that have both. The methods disagree on it if two put it in opposite orders, each by more than any stated margin, and it's otherwise too close to tell if one is within that margin. Signs are counted likewise. A percentage is null where the mean size is within the margin. Agreement between methods doesn't show that they're right.", "quantities": [{"quantity": "activation energy in the easiest direction, in eV", "methods_and_checks": ["r²SCAN forms and saddles in the DFT code, from a learned potential's search, with the other methods as single points on those structures, scaled to their own lattices. They're at 0 K, with one defect in a small periodic cell. Each activation energy counts from the lowest state in its own cell, so an interface that binds the mover can have a higher one than the crystal and still carry more. H, B, C, N and O were made to travel only as interstitials. Guests weren't tried inside the liner or cap. This sort missed its lab check, of activation energies along wires' interfaces. Differences between liners or caps were off by 0.39 eV, or 128% of their measured size. Real liners and caps are often amorphous, and ours are crystals."], "members": [{"member": "coincidence interface of Mo(001) with TiN(001)", "r²SCAN": 2.87, "PBEsol": 2.9, "RPBE": 2.73}, {"member": "coincidence interface of Mo(110) with Ti-terminated TiN(111)", "r²SCAN": 3.94, "PBEsol": 3.84, "RPBE": 3.56}, {"member": "coincidence interface of Mo(110) with β-Si3N4(0001)", "note": "For La as an interstitial, or on a site beside an interstitial Mo atom, at the interface: the host can rebuild around it into a structure that is 0.22 eV lower in r²SCAN, at the relaxations' settings. That was set aside, so its forms here are only metastable, and a route through rebuilt ones might have a lower top. For La as an interstitial, or on a site beside an interstitial Mo atom, at the interface: it probably lies lower just beyond the searched zone, so it may not stay at the interface.", "r²SCAN": 5.11, "PBEsol": 5.12, "RPBE": 4.73}], "agreement": {"margin": 0.05, "all methods": {"on_each_member's_sign": {"agree": 3, "disagree": 0}, "on_each_pair's_order": {"agree": 3, "disagree": 0}}, "PBEsol against r²SCAN": {"on_each_member's_sign": {"agree": 3, "disagree": 0}, "on_each_pair's_order": {"agree": 3, "disagree": 0}, "mean_difference": -0.02, "mean_absolute_difference_as_percent_of_the_mean_size": 1.2, "mean_absolute_difference_in_changes_between_members_as_percent_of_their_mean_size": 5.8}, "RPBE against r²SCAN": {"on_each_member's_sign": {"agree": 3, "disagree": 0}, "on_each_pair's_order": {"agree": 3, "disagree": 0}, "mean_difference": -0.3, "mean_absolute_difference_as_percent_of_the_mean_size": 7.6, "mean_absolute_difference_in_changes_between_members_as_percent_of_their_mean_size": 10.7}}}, {"quantity": "segregation energy of the lowest state, in eV (negative where it's bound)", "methods_and_checks": ["r²SCAN forms and saddles in the DFT code, from a learned potential's search, with the other methods as single points on those structures, scaled to their own lattices. They're at 0 K, with one defect in a small periodic cell. Each activation energy counts from the lowest state in its own cell, so an interface that binds the mover can have a higher one than the crystal and still carry more. H, B, C, N and O were made to travel only as interstitials. Guests weren't tried inside the liner or cap. This sort missed its lab check, of activation energies along wires' interfaces. Differences between liners or caps were off by 0.39 eV, or 128% of their measured size. Real liners and caps are often amorphous, and ours are crystals."], "members": [{"member": "coincidence interface of Mo(001) with TiN(001)", "r²SCAN": -3.19, "PBEsol": -2.99, "RPBE": -3.01}, {"member": "coincidence interface of Mo(110) with Ti-terminated TiN(111)", "r²SCAN": -0.74, "PBEsol": -0.67, "RPBE": -0.64}, {"member": "coincidence interface of Mo(110) with β-Si3N4(0001)", "note": "For La as an interstitial, or on a site beside an interstitial Mo atom, at the interface: the host can rebuild around it into a structure that is 0.22 eV lower in r²SCAN, at the relaxations' settings. That was set aside, so its forms here are only metastable, and a route through rebuilt ones might have a lower top. For La as an interstitial, or on a site beside an interstitial Mo atom, at the interface: it probably lies lower just beyond the searched zone, so it may not stay at the interface.", "r²SCAN": -4.24, "PBEsol": -3.74, "RPBE": -3.86}], "agreement": {"margin": 0.05, "all methods": {"on_each_member's_sign": {"agree": 3, "disagree": 0}, "on_each_pair's_order": {"agree": 3, "disagree": 0}}, "PBEsol against r²SCAN": {"on_each_member's_sign": {"agree": 3, "disagree": 0}, "on_each_pair's_order": {"agree": 3, "disagree": 0}, "mean_difference": 0.257, "mean_absolute_difference_as_percent_of_the_mean_size": 9.4, "mean_absolute_difference_in_changes_between_members_as_percent_of_their_mean_size": 12.3}, "RPBE against r²SCAN": {"on_each_member's_sign": {"agree": 3, "disagree": 0}, "on_each_pair's_order": {"agree": 3, "disagree": 0}, "mean_difference": 0.22, "mean_absolute_difference_as_percent_of_the_mean_size": 8.1, "mean_absolute_difference_in_changes_between_members_as_percent_of_their_mean_size": 8.0}}}, {"quantity": "activation energy in the easiest direction less the perfect crystal's, in eV", "methods_and_checks": ["r²SCAN forms and saddles in the DFT code, from a learned potential's search, with the other methods as single points on those structures, scaled to their own lattices. They're at 0 K, with one defect in a small periodic cell. Each activation energy counts from the lowest state in its own cell, so an interface that binds the mover can have a higher one than the crystal and still carry more. H, B, C, N and O were made to travel only as interstitials. Guests weren't tried inside the liner or cap. This sort missed its lab check, of activation energies along wires' interfaces. Differences between liners or caps were off by 0.39 eV, or 128% of their measured size. Real liners and caps are often amorphous, and ours are crystals."], "members": [{"member": "coincidence interface of Mo(001) with TiN(001)", "r²SCAN": -1.11, "PBEsol": -1.0, "RPBE": -0.84}, {"member": "coincidence interface of Mo(110) with Ti-terminated TiN(111)", "r²SCAN": -0.04, "PBEsol": -0.06, "RPBE": -0.01}, {"member": "coincidence interface of Mo(110) with β-Si3N4(0001)", "note": "For La as an interstitial, or on a site beside an interstitial Mo atom, at the interface: the host can rebuild around it into a structure that is 0.22 eV lower in r²SCAN, at the relaxations' settings. That was set aside, so its forms here are only metastable, and a route through rebuilt ones might have a lower top. For La as an interstitial, or on a site beside an interstitial Mo atom, at the interface: it probably lies lower just beyond the searched zone, so it may not stay at the interface.", "r²SCAN": 1.13, "PBEsol": 1.23, "RPBE": 1.17}], "agreement": {"margin": 0.05, "all methods": {"on_each_member's_sign": {"agree": 2, "disagree": 0, "too_close_to_tell": 1}, "on_each_pair's_order": {"agree": 3, "disagree": 0}}, "PBEsol against r²SCAN": {"on_each_member's_sign": {"agree": 2, "disagree": 0, "too_close_to_tell": 1}, "on_each_pair's_order": {"agree": 3, "disagree": 0}, "mean_difference": 0.0633, "mean_absolute_difference_as_percent_of_the_mean_size": 10.1, "mean_absolute_difference_in_changes_between_members_as_percent_of_their_mean_size": 5.8}, "RPBE against r²SCAN": {"on_each_member's_sign": {"agree": 2, "disagree": 0, "too_close_to_tell": 1}, "on_each_pair's_order": {"agree": 3, "disagree": 0}, "mean_difference": 0.113, "mean_absolute_difference_as_percent_of_the_mean_size": 14.9, "mean_absolute_difference_in_changes_between_members_as_percent_of_their_mean_size": 10.7}}}, {"quantity": "activation energy of that mover's dilute flux in the easiest direction less the perfect crystal's, in eV (with the segregation energy counted)", "methods_and_checks": ["r²SCAN forms and saddles in the DFT code, from a learned potential's search, with the other methods as single points on those structures, scaled to their own lattices. They're at 0 K, with one defect in a small periodic cell. Each activation energy counts from the lowest state in its own cell, so an interface that binds the mover can have a higher one than the crystal and still carry more. H, B, C, N and O were made to travel only as interstitials. Guests weren't tried inside the liner or cap. This sort missed its lab check, of activation energies along wires' interfaces. Differences between liners or caps were off by 0.39 eV, or 128% of their measured size. Real liners and caps are often amorphous, and ours are crystals."], "members": [{"member": "coincidence interface of Mo(001) with TiN(001)", "r²SCAN": -4.31, "PBEsol": -3.99, "RPBE": -3.85}, {"member": "coincidence interface of Mo(110) with Ti-terminated TiN(111)", "r²SCAN": -0.78, "PBEsol": -0.73, "RPBE": -0.65}, {"member": "coincidence interface of Mo(110) with β-Si3N4(0001)", "note": "For La as an interstitial, or on a site beside an interstitial Mo atom, at the interface: the host can rebuild around it into a structure that is 0.22 eV lower in r²SCAN, at the relaxations' settings. That was set aside, so its forms here are only metastable, and a route through rebuilt ones might have a lower top. For La as an interstitial, or on a site beside an interstitial Mo atom, at the interface: it probably lies lower just beyond the searched zone, so it may not stay at the interface.", "r²SCAN": -3.11, "PBEsol": -2.51, "RPBE": -2.69}], "agreement": {"margin": 0.05, "all methods": {"on_each_member's_sign": {"agree": 3, "disagree": 0}, "on_each_pair's_order": {"agree": 3, "disagree": 0}}, "PBEsol against r²SCAN": {"on_each_member's_sign": {"agree": 3, "disagree": 0}, "on_each_pair's_order": {"agree": 3, "disagree": 0}, "mean_difference": 0.323, "mean_absolute_difference_as_percent_of_the_mean_size": 11.8, "mean_absolute_difference_in_changes_between_members_as_percent_of_their_mean_size": 15.6}, "RPBE against r²SCAN": {"on_each_member's_sign": {"agree": 3, "disagree": 0}, "on_each_pair's_order": {"agree": 3, "disagree": 0}, "mean_difference": 0.337, "mean_absolute_difference_as_percent_of_the_mean_size": 12.3, "mean_absolute_difference_in_changes_between_members_as_percent_of_their_mean_size": 9.3}}}]}